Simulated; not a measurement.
{"material": "R-3 La₄Ti₃O₁₂(0001) on C2/c SnNb₂O₆(100)", "family": "junctions of semiconductors and insulators", "design": {"substrate": "SnNb2O6", "film": "La4Ti3O12", "fit": 1}, "method": "One abrupt interface between two stoichiometric slabs in vacuum, at 0 K, with the film strained to the substrate. Indices are on the axes of each space group's standard setting. Each crystal was relaxed beforehand in r²SCAN+rVV10 in VASP. The learned potential PET-MAD ranked its faces and endings, and with D3 chose the arrangement, and but for magnetic metals and some other magnets set the film's thinning and inner displacements and each slab's far face, which DFT holds as they are. r²SCAN+rVV10 in our DFT code (PAW, 480 eV, dipole correction) relaxed up to 6 Å on each side of the interface, and the same atoms of each slab alone, for up to three pairs of endings. The values are those of the pair with the highest work of separation less the cost of its two cuts, which is the potential's less what the bare slabs gain in DFT. Band edges are those of the unstrained bulk crystals in HSE06, plus any spin–orbit shift from r²SCAN in VASP, lined up by the atoms' potentials in each slab's middle, and followed to the interface along any field there.", "check_against_measurements": {"summary": "The valence offsets were compared with published measurements on 103 pairs, whatever face was measured, and the conduction offsets on 40, many of them derived from measured gaps. They were 0.91 and 0.93 eV off (root mean square). Half of the valence offsets were within 0.38 eV, but 19 missed by over 1 eV, and the worst by 3.9 eV. Sorted afterwards, those with a face that is said to be made neutral by a partly filled plane, or with a warning of a field, did no better than predicting no change, and those with a gap of over 6 eV were about 1.2 eV off. The work and the dipole are unchecked. About a fifth of the library was added after this comparison: most of its magnets, ordered alloys and semimetals, every crystal of over 24 atoms, and those with Pr, Nd or a noble gas.", "properties": {"valence offset": {"bar": "missed, with a mean error in a change of 0.92 eV, against a bar of 0.35 and 1.76 for predicting no change", "least_change_taken_as_resolved": "0.95 eV"}, "conduction offset": {"bar": "missed, with a mean error in a change of 0.70 eV, against a bar of 0.35 and 1.42 for predicting no change", "least_change_taken_as_resolved": "0.95 eV"}}}, "known_limit": "Our DFT code often warns that a k-mesh, which is shifted off Γ, lacks the crystal's symmetry. For 107 bulk crystals with that warning, the HSE06 gaps were within 0.1 eV of VASP's. Its effect on the slabs is untested.", "warnings": ["Nothing tests how far the two crystals would react in time, or whether this interface could be grown. Other faces, endings or oxygen contents can give very different values."], "caution": "Some of these results are doubtful; see the notes after them.", "substrate": {"formula": "SnNb2O6", "space_group": "C2/c", "lattice_lengths_A": [17.081, 4.876, 5.55], "face": "(100)", "cells_in_the_ending": 1, "outer_planes_before_relaxing": "Sn, O₂ at 1.2 Å, O₂ at 2.4 Å, Nb₂ at 2.9 Å (the cut goes through a plane of Sn₂, and leaves it partly filled, with Sn)", "on_the_relaxed_bare_face": "each element's outermost atom lies at a depth of 0.0 Å for Sn, 0.8 Å for O and 2.4 Å for Nb", "hse06_gap_eV": 2.48, "r2scan_rvv10_gap_without_spin_orbit_coupling_eV": 1.91, "spin_orbit_coupling_included": true, "bare_ionisation_energy_eV": 5.57, "bare_electron_affinity_eV": 3.09}, "film": {"formula": "La4Ti3O12", "space_group": "R-3", "lattice_lengths_A": [5.55, 5.55, 26.082], "face": "(0001)", "cells_in_the_ending": 1, "outer_planes_before_relaxing": "La, O₃ at 0.3 Å, Ti at 1.1 Å, LaO₃ at 2.4 Å", "on_the_relaxed_bare_face": "each element's outermost atom lies at a depth of 0.0 Å for La, 0.0 Å for O and 0.8 Å for Ti", "note": "The lattice lengths are the unstrained crystal's, and the bare levels the strained film's.", "hse06_gap_eV": 4.5, "r2scan_rvv10_gap_without_spin_orbit_coupling_eV": 3.38, "spin_orbit_coupling_included": true, "bare_ionisation_energy_eV": 6.21, "bare_electron_affinity_eV": 1.71}, "fit": "2 cells of La₄Ti₃O₁₂(0001) on 2 of SnNb₂O₆(100), with [1-210] along [001], in 54.1 Å² and 222 atoms; the film is strained by +1.5% and +0.0% in the plane and −0.4% along its normal", "values": {"valence_offset_eV": -1.13, "conduction_offset_eV": 0.88, "work_of_separation_J_per_m2": 0.8, "shortest_distance_across_A": 2.04, "interface_dipole_eV": -0.5, "alignment": "straddling (type I), with the lower conduction edge in SnNb₂O₆ and the higher valence edge in SnNb₂O₆"}, "standard_errors": {}, "definitions": {"valence_offset_eV": "The film's valence edge less the substrate's.", "conduction_offset_eV": "The film's conduction edge less the substrate's.", "work_of_separation_J_per_m2": "The energy to part the interface into two relaxed slabs, with the film still strained.", "shortest_distance_across_A": "The shortest distance between an atom of the substrate and one of the film.", "interface_dipole_eV": "How far joining raises the film's levels against the substrate's, from where a common vacuum level puts them."}, "search": ["the learned potential PET-MAD, with D3's dispersion, relaxed 32 placings, and has a work of separation of 0.87 J/m² for this one", "SnNb₂O₆ ends, before relaxing and in one cell of its face, in Sn, O₂ at 1.2 Å, O₂ at 2.4 Å, Nb₂ at 2.9 Å (the cut goes through a plane of Sn₂, and leaves it partly filled, with Sn)", "La₄Ti₃O₁₂ ends, before relaxing and in one cell of its face, in La, O₃ at 0.3 Å, Ti at 1.1 Å, LaO₃ at 2.4 Å"], "other_endings": [], "bonding": "shortest distance across 2.04 Å (O–Sn, the film's atom first); contacts within 1.17 times their covalent radii and 0.7 Å of both atoms' shortest: O–Sn 3.7 per nm² at 2.04–2.14 Å, La–O 7.4 per nm² at 2.41–2.98 Å", "structure": {"cell_A": [[0.0, 5.55, 0.0], [-9.753, 0.0, 0.0], [0.0, 0.0, 64.0]], "symbols": "Sn O O O O Nb Nb O O O O Nb Nb O O O O Sn Sn O O O O Nb Nb O O O O Nb Nb O O O O Sn Sn O O O O Nb Nb O O O O Nb Nb O O O O Sn Sn O O O O Nb Nb O O O O Nb Nb O O O O Sn Sn O O O O Nb Nb O O O O Nb Nb O O O O Sn Sn O O O O Nb Nb O O O O Nb Nb O O O O Sn La O O O Ti La O O O Ti O O O La Ti O O O La La O O O Ti La O O O Ti O O O La Ti O O O La La O O O Ti La O O O Ti O O O La Ti O O O La La O O O Ti La O O O Ti O O O La Ti O O O La La O O O Ti La O O O Ti O O O La Ti O O O La La O O O Ti La O O O Ti O O O La Ti O O O La", "substrate_atoms": 108, "positions_from_the_learned_potential_A": [[-3.87, 0.71, 6.76], [-2.9, 4.57, 7.54], [-2.26, 1.7, 7.66], [-4.77, 2.81, 8.71], [-0.08, 0.15, 8.61], [-3.61, 4.15, 9.17], [-1.34, 1.46, 9.21], [-2.69, 0.39, 10.1], [-2.16, 3.18, 10.07], [-4.62, 4.39, 11.07], [-0.28, 1.6, 11.13], [-3.71, 0.62, 11.98], [-1.17, 3.4, 11.98], [-2.64, 2.05, 12.43], [-2.24, 4.83, 12.43], [-4.49, 0.19, 13.63], [-0.39, 2.97, 13.63], [-1.14, 1.09, 14.87], [-3.74, 3.86, 14.87], [-0.39, 4.76, 16.1], [-4.49, 1.98, 16.1], [-2.24, 2.9, 17.3], [-2.64, 0.12, 17.3], [-1.17, 4.33, 17.76], [-3.71, 1.55, 17.76], [-0.31, 0.59, 18.61], [-4.57, 3.37, 18.61], [-2.13, 4.51, 19.66], [-2.75, 1.73, 19.66], [-1.27, 0.77, 20.51], [-3.61, 3.55, 20.51], [-0.2, 2.2, 20.97], [-4.67, 4.98, 20.97], [-2.05, 0.34, 22.17], [-2.83, 3.12, 22.17], [-3.58, 1.24, 23.41], [-1.3, 4.01, 23.41], [-2.83, 4.91, 24.64], [-2.05, 2.13, 24.64], [-4.67, 3.05, 25.84], [-0.2, 0.27, 25.84], [-3.59, 4.45, 26.29], [-1.26, 1.75, 26.29], [-2.75, 0.78, 27.12], [-2.11, 3.53, 27.14], [-4.54, 4.64, 28.18], [-0.34, 1.91, 28.3], [-3.66, 1.0, 28.97], [-1.17, 3.72, 29.14], [-2.72, 2.46, 29.51], [-2.22, 5.2, 29.44], [-4.52, 0.52, 30.61], [-0.61, 3.49, 30.91], [-3.86, 4.38, 31.6], [-8.75, 0.71, 6.76], [-7.78, 4.57, 7.54], [-7.14, 1.7, 7.66], [-9.64, 2.81, 8.71], [-4.96, 0.15, 8.61], [-8.49, 4.15, 9.17], [-6.22, 1.46, 9.21], [-7.57, 0.39, 10.1], [-7.04, 3.18, 10.07], [-9.5, 4.39, 11.07], [-5.16, 1.6, 11.13], [-8.58, 0.62, 11.98], [-6.05, 3.4, 11.98], [-7.52, 2.05, 12.43], [-7.11, 4.83, 12.43], [-9.37, 0.19, 13.63], [-5.26, 2.97, 13.63], [-6.02, 1.09, 14.87], [-8.61, 3.86, 14.87], [-5.26, 4.76, 16.1], [-9.37, 1.98, 16.1], [-7.11, 2.9, 17.3], [-7.52, 0.12, 17.3], [-6.05, 4.33, 17.76], [-8.58, 1.55, 17.76], [-5.18, 0.59, 18.61], [-9.45, 3.37, 18.61], [-7.01, 4.51, 19.66], [-7.62, 1.73, 19.66], [-6.14, 0.77, 20.51], [-8.48, 3.55, 20.51], [-5.08, 2.2, 20.97], [-9.55, 4.98, 20.97], [-6.93, 0.34, 22.17], [-7.7, 3.12, 22.17], [-8.46, 1.24, 23.41], [-6.17, 4.01, 23.41], [-7.7, 4.91, 24.64], [-6.93, 2.13, 24.64], [-9.55, 3.05, 25.84], [-5.08, 0.27, 25.84], [-8.5, 4.52, 26.29], [-6.16, 1.68, 26.29], [-7.64, 0.74, 27.15], [-7.03, 3.52, 27.15], [-9.42, 4.66, 28.29], [-5.18, 1.88, 28.16], [-8.61, 0.92, 29.1], [-6.05, 3.73, 28.95], [-7.47, 2.33, 29.53], [-6.99, 5.19, 29.46], [-8.98, 0.5, 30.85], [-5.38, 3.28, 30.7], [-8.5, 4.08, 31.7], [-8.5, 3.35, 57.24], [-1.58, 1.7, 57.22], [-0.78, 4.5, 57.2], [-8.54, 1.01, 57.22], [-0.38, 0.57, 56.44], [-6.88, 0.56, 55.32], [-8.98, 4.88, 55.1], [-9.62, 2.16, 55.11], [-6.93, 2.97, 55.11], [-8.51, 3.34, 53.97], [-8.0, 1.79, 52.93], [-7.39, 4.54, 52.93], [-0.35, 3.68, 52.92], [-0.39, 0.56, 52.83], [-6.89, 0.56, 51.65], [-0.87, 2.11, 50.83], [-1.51, 4.94, 50.84], [-8.54, 0.19, 50.84], [-8.51, 3.33, 50.54], [-0.39, 0.56, 48.85], [-8.04, 1.78, 48.55], [-7.4, 4.5, 48.54], [-0.36, 3.7, 48.54], [-2.01, 3.33, 47.73], [-8.52, 3.33, 46.55], [-0.91, 2.11, 46.44], [-1.49, 4.89, 46.44], [-8.52, 0.23, 46.43], [-0.39, 0.56, 45.36], [-9.62, 4.56, 44.28], [-9.04, 1.78, 44.28], [-2.0, 0.88, 44.28], [-2.01, 3.34, 44.17], [-8.52, 3.33, 42.99], [-7.37, 2.11, 42.17], [-8.01, 4.94, 42.18], [-0.42, 2.96, 42.18], [-0.39, 0.55, 41.87], [-6.89, 0.56, 40.18], [-9.66, 4.55, 39.89], [-9.02, 1.72, 39.88], [-1.98, 0.93, 39.88], [-8.51, 3.33, 39.07], [-0.36, 0.53, 37.89], [-7.48, 2.09, 37.77], [-8.03, 4.81, 37.75], [-0.53, 2.97, 37.9], [-2.02, 3.33, 36.76], [-1.51, 1.77, 35.65], [-0.85, 4.45, 35.71], [-8.57, 0.82, 35.71], [-8.42, 3.29, 35.5], [-0.34, 0.54, 34.38], [-9.27, 4.67, 33.51], [-9.6, 2.04, 33.53], [-6.9, 2.83, 33.62], [-1.76, 3.3, 33.52], [-3.62, 0.57, 57.24], [-6.46, 4.48, 57.22], [-5.65, 1.73, 57.2], [-3.66, 3.78, 57.22], [-5.26, 3.34, 56.44], [-2.01, 3.33, 55.32], [-4.1, 2.1, 55.1], [-4.75, 4.94, 55.11], [-2.05, 0.2, 55.11], [-3.63, 0.56, 53.97], [-3.13, 4.56, 52.93], [-2.52, 1.77, 52.93], [-5.23, 0.9, 52.92], [-5.26, 3.34, 52.83], [-2.02, 3.33, 51.65], [-5.74, 4.89, 50.83], [-6.38, 2.16, 50.84], [-3.67, 2.96, 50.84], [-3.64, 0.55, 50.54], [-5.27, 3.34, 48.85], [-3.16, 4.55, 48.55], [-2.52, 1.72, 48.54], [-5.24, 0.93, 48.54], [-6.89, 0.56, 47.73], [-3.64, 0.55, 46.55], [-5.78, 4.88, 46.44], [-6.36, 2.11, 46.44], [-3.64, 3.01, 46.43], [-5.26, 3.33, 45.36], [-4.74, 1.78, 44.28], [-4.16, 4.55, 44.28], [-6.88, 3.66, 44.28], [-6.89, 0.56, 44.17], [-3.64, 0.56, 42.99], [-2.49, 4.89, 42.17], [-3.13, 2.16, 42.18], [-5.29, 0.19, 42.18], [-5.26, 3.33, 41.87], [-2.02, 3.34, 40.18], [-4.79, 1.78, 39.89], [-4.15, 4.5, 39.88], [-6.86, 3.7, 39.88], [-3.64, 0.56, 39.07], [-5.32, 3.33, 37.91], [-2.6, 4.89, 37.74], [-3.2, 2.1, 37.72], [-5.39, 0.22, 37.9], [-6.86, 0.56, 36.67], [-6.27, 4.53, 35.72], [-5.73, 1.83, 35.77], [-3.54, 3.71, 35.43], [-3.66, 0.61, 35.39], [-5.32, 3.42, 34.32], [-4.3, 2.27, 33.32], [-5.1, 5.0, 33.24], [-2.03, 0.17, 33.65], [-6.28, 1.38, 31.95]], "relaxed_positions_A": [[-3.87, 0.71, 6.76], [-2.9, 4.57, 7.54], [-2.26, 1.7, 7.66], [-4.77, 2.81, 8.71], [-0.08, 0.15, 8.61], [-3.61, 4.15, 9.17], [-1.34, 1.46, 9.21], [-2.69, 0.39, 10.1], [-2.16, 3.18, 10.07], [-4.62, 4.39, 11.07], [-0.28, 1.6, 11.13], [-3.71, 0.62, 11.98], [-1.17, 3.4, 11.98], [-2.64, 2.05, 12.43], [-2.24, 4.83, 12.43], [-4.49, 0.19, 13.63], [-0.39, 2.97, 13.63], [-1.14, 1.09, 14.87], [-3.74, 3.86, 14.87], [-0.39, 4.76, 16.1], [-4.49, 1.98, 16.1], [-2.24, 2.9, 17.3], [-2.64, 0.12, 17.3], [-1.17, 4.33, 17.76], [-3.71, 1.55, 17.76], [-0.31, 0.59, 18.61], [-4.57, 3.37, 18.61], [-2.13, 4.51, 19.66], [-2.75, 1.73, 19.66], [-1.27, 0.77, 20.51], [-3.61, 3.55, 20.51], [-0.2, 2.2, 20.97], [-4.67, 4.98, 20.97], [-2.05, 0.34, 22.17], [-2.83, 3.12, 22.17], [-3.58, 1.24, 23.41], [-1.3, 4.01, 23.41], [-2.83, 4.91, 24.64], [-2.05, 2.13, 24.64], [-4.67, 3.05, 25.84], [-0.2, 0.27, 25.84], [-3.6, 4.45, 26.3], [-1.26, 1.74, 26.3], [-2.75, 0.77, 27.12], [-2.12, 3.53, 27.14], [-4.54, 4.64, 28.18], [-0.34, 1.9, 28.28], [-3.66, 0.97, 28.98], [-1.17, 3.69, 29.14], [-2.72, 2.44, 29.5], [-2.23, 5.18, 29.45], [-4.51, 0.5, 30.61], [-0.56, 3.44, 30.87], [-3.85, 4.37, 31.65], [-8.75, 0.71, 6.76], [-7.78, 4.57, 7.54], [-7.14, 1.7, 7.66], [-9.64, 2.81, 8.71], [-4.96, 0.15, 8.61], [-8.49, 4.15, 9.17], [-6.22, 1.46, 9.21], [-7.57, 0.39, 10.1], [-7.04, 3.18, 10.07], [-9.5, 4.39, 11.07], [-5.16, 1.6, 11.13], [-8.58, 0.62, 11.98], [-6.05, 3.4, 11.98], [-7.52, 2.05, 12.43], [-7.11, 4.83, 12.43], [-9.37, 0.19, 13.63], [-5.26, 2.97, 13.63], [-6.02, 1.09, 14.87], [-8.61, 3.86, 14.87], [-5.26, 4.76, 16.1], [-9.37, 1.98, 16.1], [-7.11, 2.9, 17.3], [-7.52, 0.12, 17.3], [-6.05, 4.33, 17.76], [-8.58, 1.55, 17.76], [-5.18, 0.59, 18.61], [-9.45, 3.37, 18.61], [-7.01, 4.51, 19.66], [-7.62, 1.73, 19.66], [-6.14, 0.77, 20.51], [-8.48, 3.55, 20.51], [-5.08, 2.2, 20.97], [-9.55, 4.98, 20.97], [-6.93, 0.34, 22.17], [-7.7, 3.12, 22.17], [-8.46, 1.24, 23.41], [-6.17, 4.01, 23.41], [-7.7, 4.91, 24.64], [-6.93, 2.13, 24.64], [-9.55, 3.05, 25.84], [-5.08, 0.27, 25.84], [-8.5, 4.5, 26.3], [-6.16, 1.67, 26.3], [-7.64, 0.74, 27.14], [-7.03, 3.52, 27.15], [-9.42, 4.64, 28.27], [-5.19, 1.87, 28.16], [-8.61, 0.9, 29.11], [-6.04, 3.7, 28.98], [-7.49, 2.33, 29.53], [-7.01, 5.17, 29.46], [-9.03, 0.47, 30.83], [-5.34, 3.26, 30.69], [-8.5, 4.07, 31.74], [-8.49, 3.34, 57.29], [-1.58, 1.7, 57.27], [-0.77, 4.5, 57.26], [-8.53, 1.01, 57.28], [-0.37, 0.56, 56.49], [-6.88, 0.55, 55.38], [-8.97, 4.88, 55.16], [-9.62, 2.16, 55.16], [-6.92, 2.97, 55.17], [-8.51, 3.33, 54.03], [-8.0, 1.78, 52.98], [-7.39, 4.54, 52.99], [-0.35, 3.67, 52.97], [-0.38, 0.56, 52.88], [-6.89, 0.56, 51.7], [-0.86, 2.11, 50.89], [-1.5, 4.94, 50.9], [-8.54, 0.18, 50.89], [-8.51, 3.33, 50.59], [-0.39, 0.56, 48.9], [-8.03, 1.77, 48.6], [-7.39, 4.5, 48.59], [-0.35, 3.7, 48.6], [-2.01, 3.33, 47.79], [-8.51, 3.32, 46.61], [-0.9, 2.1, 46.49], [-1.48, 4.89, 46.49], [-8.51, 0.23, 46.49], [-0.38, 0.55, 45.41], [-9.62, 4.56, 44.34], [-9.03, 1.77, 44.34], [-2.0, 0.88, 44.34], [-2.01, 3.34, 44.22], [-8.51, 3.33, 43.04], [-7.36, 2.11, 42.22], [-8.0, 4.94, 42.23], [-0.41, 2.96, 42.23], [-0.38, 0.55, 41.93], [-6.89, 0.56, 40.24], [-9.66, 4.55, 39.94], [-9.02, 1.72, 39.93], [-1.98, 0.92, 39.93], [-8.51, 3.33, 39.13], [-0.35, 0.52, 37.94], [-7.48, 2.09, 37.81], [-8.01, 4.8, 37.79], [-0.52, 2.97, 37.93], [-2.01, 3.33, 36.82], [-1.49, 1.77, 35.69], [-0.85, 4.45, 35.74], [-8.56, 0.81, 35.74], [-8.42, 3.28, 35.56], [-0.35, 0.53, 34.43], [-9.28, 4.66, 33.52], [-9.61, 2.02, 33.55], [-6.9, 2.82, 33.67], [-1.77, 3.28, 33.59], [-3.61, 0.57, 57.29], [-6.45, 4.47, 57.27], [-5.65, 1.72, 57.26], [-3.66, 3.78, 57.28], [-5.25, 3.34, 56.49], [-2.0, 3.33, 55.38], [-4.1, 2.1, 55.16], [-4.74, 4.93, 55.16], [-2.05, 0.19, 55.17], [-3.63, 0.56, 54.03], [-3.12, 4.56, 52.98], [-2.51, 1.76, 52.99], [-5.23, 0.9, 52.97], [-5.26, 3.34, 52.88], [-2.01, 3.33, 51.7], [-5.74, 4.89, 50.89], [-6.38, 2.16, 50.9], [-3.66, 2.96, 50.89], [-3.63, 0.55, 50.59], [-5.26, 3.33, 48.9], [-3.16, 4.55, 48.6], [-2.52, 1.72, 48.59], [-5.23, 0.92, 48.6], [-6.88, 0.55, 47.79], [-3.63, 0.55, 46.61], [-5.78, 4.88, 46.49], [-6.36, 2.11, 46.49], [-3.64, 3.0, 46.49], [-5.26, 3.33, 45.41], [-4.74, 1.78, 44.34], [-4.15, 4.55, 44.34], [-6.87, 3.65, 44.34], [-6.88, 0.56, 44.22], [-3.64, 0.56, 43.04], [-2.49, 4.89, 42.22], [-3.13, 2.16, 42.23], [-5.29, 0.18, 42.23], [-5.26, 3.33, 41.93], [-2.01, 3.33, 40.24], [-4.78, 1.77, 39.94], [-4.14, 4.5, 39.93], [-6.86, 3.7, 39.93], [-3.63, 0.55, 39.13], [-5.31, 3.33, 37.96], [-2.6, 4.89, 37.77], [-3.19, 2.09, 37.76], [-5.37, 0.22, 37.91], [-6.86, 0.56, 36.71], [-6.26, 4.54, 35.75], [-5.73, 1.84, 35.8], [-3.55, 3.69, 35.48], [-3.65, 0.6, 35.48], [-5.33, 3.41, 34.39], [-4.3, 2.28, 33.33], [-5.11, 4.98, 33.25], [-2.04, 0.16, 33.7], [-6.24, 1.37, 32.06]], "largest_force_eV_per_A": 0.069}, "notes_on_the_results": {"warnings": ["SnNb₂O₆'s bare levels, and so the dipole, are those of its partly filled plane, and may be far from a real surface's. So may the line-up, where the crystals hardly bond.", "The joined cell has rearranged, moving an atom of La in La₄Ti₃O₁₂ by 1.6 Å, and another search could end elsewhere."]}, "run_times": ["structure search with the learned potential PET-MAD and D3 (222 atoms): 740 s on 16 vCPUs (AMD EPYC).", "r²SCAN+rVV10 potentials and edges of a bulk crystal in our DFT code, 2 runs (18 to 19 atoms): 8 to 25 s each on 16 vCPUs (AMD EPYC, Intel Xeon).", "HSE06 band edges of a bulk crystal in our DFT code, 2 runs (18 to 19 atoms): 12 to 15 s each on 60 vCPUs (AMD EPYC).", "r²SCAN+rVV10 relaxation of a slab in our DFT code, 3 runs (108 to 222 atoms): 157 to 1,627 s each on 16 vCPUs (Intel Xeon).", "r²SCAN+rVV10 single point of a slab in our DFT code, 3 runs (108 to 222 atoms): 67 to 582 s each on 16 vCPUs (Intel Xeon)."]}